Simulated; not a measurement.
{"property": "segregation of a dopant, solute or vacancy to a planar fault", "host": "Ge", "host_structure": "diamond-cubic", "fault": "coherent twin boundary on (1 1 1)", "guest": "N on a site of Ge, at a charge of +1", "series": ["Guests on sites of Ge at the coherent twin boundary on (1 1 1) in diamond-cubic Ge"], "definition": "A segregation energy is that of the cell with the guest at a site, less that with it at the reference, 7.8 Å from the fault's middle. A negative one means that the fault binds the guest. The cell has a uniform background of opposite charge, and no free carriers. The record is for this charge alone, which needn't be the stable one.", "method": "r²SCAN in VASP 6.6.1, with plane waves and PAW, in a fixed periodic cell of 240 sites, in which the faults lie 16 Å apart and the guest 13.9 Å from its images. The learned potential PET-MAD, which knows no charge, relaxed 20 starts, with the guest or its neighbours pushed off each site. r²SCAN relaxed every atom, from each ideal site, shaken and without symmetry. It took the PAW files Ge and N, and our own optimiser moved the atoms. Any Bader charges are critic2's, on VASP's grid, and any moments are within the PAW spheres. The plane waves had a cutoff of 500 eV, with Gaussian smearing of 0.01 eV, and energies are taken to zero width. The k-mesh was 2×2×1, shifted off Γ. Each final structure was run with and without spin, unless it had closed shells and a gap of over 0.4 eV, and the lower state kept. HSE06 and PBEsol repeated the main sites as single points on r²SCAN's structures, at 500 and 500 eV. The structures were scaled by 1.004 for PBEsol, which brings the pure host to that functional's own volume. HSE06 began from r²SCAN's spin, at the one k-point (¼, ¼, ¼) and with a coarser grid for the orbitals, and its energies add r²SCAN's change from those to its own mesh and grid. There is no spin–orbit coupling, and no vibration or temperature. Neighbours are listed out to 3.00 Å, or to 1.22 times the nearest one's distance if that is more. The clean fault's and the perfect crystal's values are from smaller cells, with their own meshes and cutoffs. VASP's warning BRMIX is harmless where it comes from starting a charged cell with neutral atoms' densities.", "known_errors": "No segregation energy has been checked against a measurement. Wider or longer cells moved ten guests' energies by 0.003 eV (3%) on average, and at most by 0.019. A search with about three times the starts, and harder shakes, changed one of 32 cases drawn at random by over 0.01 eV: an interstitial H, by 0.08. None of those guests had a lone pair. Any checks and tests that are quoted were made in another program, our DFT code, on like cells. On 33 cases in semiconductors, the two programs' segregation energies differed on average by 0.005 eV (2%) in r²SCAN and 0.004 (2%) in HSE06, and at most by 0.04 of 1.5 eV.", "segregation_energy_on_the_site_nearest_the_fault's_middle_eV": {"r2SCAN": -0.017, "HSE06": -0.024, "PBEsol": -0.042}, "agreement": "The methods agree on the sign. They span 0.025, or 90% of their mean size.", "lowest_site_near_the_fault": {"height_ang": -2.06, "segregation_energy_eV": {"r2SCAN": -0.033, "HSE06": -0.036, "PBEsol": -0.042}}, "sites": [{"height_ang": -1.24, "segregation_energy_eV": {"r2SCAN": -0.017, "HSE06": -0.024, "PBEsol": -0.042}, "r2SCAN": {"without_the_guest": {"stacking": "hexagonal", "neighbours_ang": "3 Ge at 2.460, 1 Ge at 2.479"}, "neighbours_ang": "3 Ge at 2.128, 1 Ge at 2.167", "move_off_the_site_ang": 0.02, "bader_charge_e": -1.3, "gap_on_a_mesh_that_misses_the_band_edges_eV": 0.22}}, {"height_ang": -2.06, "segregation_energy_eV": {"r2SCAN": -0.033, "HSE06": -0.036, "PBEsol": -0.042}, "r2SCAN": {"without_the_guest": {"stacking": "cubic", "neighbours_ang": "4 Ge at 2.459"}, "neighbours_ang": "2 Ge at 2.128, 2 Ge at 2.137", "move_off_the_site_ang": 0.01, "bader_charge_e": -1.3, "gap_on_a_mesh_that_misses_the_band_edges_eV": 0.18}}, {"height_ang": -4.52, "segregation_energy_eV": {"r2SCAN": 0.012}, "r2SCAN": {"without_the_guest": {"stacking": "cubic", "neighbours_ang": "4 Ge at 2.458"}, "neighbours_ang": "1 Ge at 2.129, 3 Ge at 2.138", "move_off_the_site_ang": 0.0, "bader_charge_e": -1.3, "gap_on_a_mesh_that_misses_the_band_edges_eV": 0.22}}, {"height_ang": -5.33, "segregation_energy_eV": {"r2SCAN": -0.007}, "r2SCAN": {"without_the_guest": {"stacking": "cubic", "neighbours_ang": "4 Ge at 2.459"}, "neighbours_ang": "3 Ge at 2.137, 1 Ge at 2.140", "move_off_the_site_ang": 0.0, "bader_charge_e": -1.3, "gap_on_a_mesh_that_misses_the_band_edges_eV": 0.22}}, {"height_ang": -7.79, "role": "the reference", "stands_at_eV": 0.0, "r2SCAN": {"without_the_guest": {"stacking": "cubic", "neighbours_ang": "4 Ge at 2.459"}, "neighbours_ang": "1 Ge at 2.132, 3 Ge at 2.139", "move_off_the_site_ang": 0.0, "bader_charge_e": -1.3, "gap_on_a_mesh_that_misses_the_band_edges_eV": 0.22}}], "clean_fault_r2SCAN": {"energy_mJ_per_m2": 33.8, "expansion_along_the_normal_ang": 0.009, "volume_for_each_site_ang3": 22.92}, "perfect_crystal_r2SCAN": {"space_group": "Fd-3m (227)", "unstrained_cell_to_which_the_indices_refer": {"a_ang": 5.68, "b_ang": 5.68, "c_ang": 5.68, "alpha": 90.0, "beta": 90.0, "gamma": 90.0}, "bulk_modulus_at_fixed_shape_and_sites_GPa": 73, "unstrained_gap_on_its_own_denser_mesh_eV": 0.37}, "structures_r2SCAN": {"about": "The atoms are those nearest the guest, in Å from it, with z along the fault's normal.", "cell_ang": [[12.049, -6.957, 0.0], [0.0, 13.913, 0.0], [0.0, 0.0, 32.812]], "at_a_height_of_-1.24_ang": ["N 0.000 0.000 0.000", "Ge 1.740 1.006 -0.698", "Ge 0.000 -2.009 -0.700", "Ge -1.740 1.006 -0.699", "Ge 0.002 0.002 2.167", "Ge 0.002 -2.235 -3.199", "Ge 1.939 1.121 -3.196", "Ge -1.936 1.120 -3.199", "Ge -1.992 -3.378 0.038", "Ge 1.995 -3.377 0.039", "Ge -3.922 -0.034 0.038", "Ge 3.923 -0.034 0.039", "Ge -1.928 3.418 0.039", "Ge 1.931 3.416 0.039", "Ge 0.000 -2.292 3.214", "Ge -1.985 1.148 3.215", "Ge 1.987 1.149 3.213"], "at_the_reference": ["N 0.000 0.000 0.000", "Ge -0.002 -0.001 2.132", "Ge 1.745 1.008 -0.714", "Ge -0.002 -2.017 -0.714", "Ge -1.748 1.007 -0.714", "Ge 1.981 -1.144 3.178", "Ge -1.984 -1.145 3.177", "Ge 0.000 2.288 3.178", "Ge 1.937 1.117 -3.216", "Ge -1.937 1.117 -3.217", "Ge 0.000 -2.238 -3.217", "Ge 1.938 3.415 0.018", "Ge 3.927 -0.030 0.018", "Ge -1.990 -3.387 0.019", "Ge 1.989 -3.387 0.019", "Ge -3.928 -0.030 0.018", "Ge -1.939 3.416 0.018"]}, "run_times": ["r²SCAN relaxation of the perfect crystal, in VASP (2 atoms): 169 s on 16 vCPUs (AMD EPYC).", "r²SCAN relaxation of a fault, with single points of it and of the perfect crystal, in VASP (20 atoms): 282 s on 32 vCPUs (AMD EPYC).", "a search of a guest's sites and forms on the learned potential PET-MAD (240 atoms): 90 s on 16 vCPUs (AMD EPYC).", "r²SCAN runs of the wide cell without a guest, in VASP, 2 runs (240 atoms): 1,665 to 3,998 s each on 32 vCPUs (AMD EPYC).", "r²SCAN relaxation and single point of a guest at one site, in VASP, 5 runs (240 atoms): 8,789 to 17,070 s each on 32 vCPUs (AMD EPYC).", "HSE06 single points on r²SCAN's structures, in VASP, 3 runs (240 atoms): 6,779 to 7,889 s each on 32 vCPUs (AMD EPYC).", "PBEsol search for the perfect crystal's volume, in VASP (2 atoms): 15 s on 16 vCPUs (AMD EPYC).", "PBEsol single points on r²SCAN's structures, in VASP, 3 runs (240 atoms): 3,112 to 3,937 s each on 32 vCPUs (AMD EPYC)."]}